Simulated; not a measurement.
{"formula": "Zr2Pt3Si4", "space_group": "Cmce", "property": "orbital make-up of the electronic states", "method": {"name": "r²SCAN, with Löwdin's projections of the states", "program": "our DFT code", "known_error": "In our tests on 61 crystals, our DFT code and VASP agreed within 0.05 eV on a centre and 1 point on a share nine times in ten, but another choice of orbitals often changes a share by 10 to 60% of itself, and typically moves a centre by 0.1 eV, or by 0.3 for an early metal's d and 0.7 for a metal's p."}, "notes": ["Our DFT code projects the states on free atoms' orbitals, made orthogonal by Löwdin's method, and our own script averages over energy, so counts and shares are approximate.", "A shell's centre is the mean energy of the middle 80% of its filled states, over all its element's atoms, and its marks are the means around their 10% and 90% points. Its count includes its share of the bonds, so a formally empty shell has one too.", "Energies are from the Fermi level, and states are counted down to −12 eV, or −17 for Zr 4d and Si 3p. A shell may have gaps between its marks, so its centre is a mean and needn't be a level. Weight in a distant band can pull a mark far out, and the centre too.", "Densities of states are of both spins, and are converged to about 5%, except beside narrow peaks and in dips. Those at the Fermi level are averaged over about 0.1 eV, so beside a steep edge they take in its tail.", "The rest of the states lies in shells that aren't named, such as most elements' outer s, or in no orbital, as between the atoms. Most metals' empty p shells aren't projected on, so their neighbours' counts and shares take in part of that weight.", "These states are calculated without spin–orbit coupling, which would split Pt 5d."], "structure": {"cell": {"a": 5.467, "b": 14.323, "c": 7.184}, "sites": [["Zr", "8f", 0, 0.098, 0.4055], ["Pt", "4a", 0, 0, 0], ["Pt", "8e", 0.25, 0.2711, 0.25], ["Si", "8e", 0.25, 0.439, 0.25], ["Si", "8f", 0, 0.1782, 0.028]], "relaxed_in": "r²SCAN", "starting_structure": "a guess, made by putting other elements into another crystal's structure, and relaxing or resizing it with learned potentials"}, "values": {"filled_shells": {"Zr 4d": {"electrons_per_atom": 3.3, "centre_eV": -2.85, "lower_mark_eV": -7.6, "upper_mark_eV": -0.5}, "Pt 5d": {"electrons_per_atom": 8.9, "centre_eV": -5.19, "lower_mark_eV": -7.5, "upper_mark_eV": -2.6}, "Si 3p": {"electrons_per_atom": 2.9, "centre_eV": -4.89, "lower_mark_eV": -8.8, "upper_mark_eV": -1.4}}, "states_at_the_fermi_level_per_eV_per_atom": 0.33, "mean_states_per_eV_per_atom_in_ranges_from_the_fermi_level": {"−1.5 to 0 eV": 0.35, "−0.3 to 0 eV": 0.31, "0 to 0.3 eV": 0.35, "0 to 1.5 eV": 0.42}, "shares_at_the_fermi_level_percent": {"Zr 4d": 41, "Pt 5d": 31, "Si 3p": 20, "the rest": 8}, "states_at_the_fermi_level_per_eV_per_atom_of_its_element": {"Zr 4d": 0.6, "Pt 5d": 0.3, "Si 3p": 0.15}}, "ground_state": {"method": "r²SCAN", "program": "our DFT code", "energy_above_hull_meV_per_atom": 79, "magnetic_order": "none"}, "notes_on_the_results": {"notes": ["Within 1.5 eV of the Fermi level the density of states, per eV and atom and averaged over about 0.1 eV, is highest (0.58) at the upper end of that range. Within 1.5 eV of the Fermi level it is lowest (0.29) at −0.25 eV."]}, "run_times": {"this_property": ["Our DFT code, r²SCAN single point with density of states (18 atoms, 245 k-points, 1,521-point k-mesh for the density of states): 96 s on 16 vCPUs (Intel Xeon)."]}}